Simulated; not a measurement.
{"what": "One Ar atom of 25 eV hits bare Ru(0001), after adding 15.9 O per nm², along the normal, as an ion from a plasma would", "aimed_at": "point 1 of an evenly scattered sequence", "series": "Other records change one of the energy, the projectile, the angle, the aim and the surface.", "method": "Born–Oppenheimer dynamics on r²SCAN forces from plane-wave PAW DFT in VASP, at a cutoff of 400 eV, with the PAW files Ru_sv_GW, O_GW_new and Ar_GW, the Γ point, Gaussian smearing of 0.2 eV and no dipole correction. Our script moved the atoms by velocity Verlet, with a varying time step. The slab was relaxed in r²SCAN, to forces of 0.02 eV/Å, and starts at rest, with no thermal or zero-point motion. The Ar arrives as a neutral atom with 25 eV far from the surface, and stands for an ion that has been neutralised on its way in. The atoms at the slab's back are on weak springs, with friction and a mass of at least 16 daltons, so that they take up the shock as a deep solid would. Atoms over 5.3 Å to the side of the first contact have a weaker friction, which takes up what would have spread sideways, unless the projectile has touched them or they're off their sites. Spin-polarised states are tried as atoms come loose, but only for H and for those with two or more unpaired electrons when free, and not always for fast ones, which can be taken out from 1 Å beyond a bond's length. If a trial's state is lower, and the atom or group that gains the moment is loose, that gets the difference back as motion, having been pulled back by too high a state. Otherwise the difference is lost. Whatever comes clear of the slab is taken out of the cell, and its energy is corrected for the rest of its way by calculating it and the slab apart. The run ends 60 fs after the last atom had 1 eV or was on its way out, or at a limit of time or steps. It goes on for up to 510 fs after the hardest collision while a halogen, or a projectile heavier than He, is driven in and most of the energy is potential, since it may then rebound. If a bond has changed, an atom other than H is over 2 Å from its place, or the slab has gained or lost an atom, it's then relaxed with its back held, which is a sudden quench.", "surface": "The slab was cut from the bulk crystal, with 5 atomic layers. The lowest 2 are held at the bulk's places. The modified layer is the lowest of 24,346 structures that a search on learned potentials tried, of which r²SCAN+rVV10 in our DFT code relaxed and ranked the best. It needn't be the form that a plasma leaves. For this impact it was repeated sideways, to 2.33 times the area. The cell is Ru₁₄₀O₂₈, over 176 Å², and 9.8 Å thick. Here only 28 atoms count as its back, and the rest are free.", "known_errors": "This is one trajectory, and no yield or mean. The first collision changes smoothly with the aim and the energy, but what leaves and what damage stays can change wholly with a shift of a few tenths of an Å, as a real surface's vibrations would bring. The surface is undamaged, where one under a plasma is soon disordered. The electrons stay in their ground state, so an ion's neutralisation energy and any heating of the electrons are left out. Along the part of its path that lies no more than 1 Å outside the slab, Lindhard and Scharff's formula puts the projectile's loss to them at 0.5 eV (2% of its energy), which is only a rough guide for so slow an atom. The usual cells' sizes and frictions were tested with the learned potential NEP89 and a ZBL repulsion, on 780 impacts of Ar at 25 to 75 eV on 13 surfaces, against cells of about 800 to 1,500 atoms, which for the amorphous ones were wider but no deeper. The projectile's fate was the same in 97%, and the energy that it kept differed by a mean 0.4% of the impact's. Where either cell lost an atom off its top, both lost as many in about 70%. The counts of broken bonds differed by 28% of their mean. This sort of impact hasn't been checked against measurements.", "depths": "Depths count down from the host's top, which is the highest atom of its own elements in the slab at rest, outside any loose molecule, and are negative above that. Bonds are judged by distance.", "first_atoms_near_the_line_of_flight_in_r²SCAN": [{"atom": "O", "depth_Å": -1.2, "off_the_line_by_Å": 0.79, "bonded_to": "3 Ru", "its_shortest_bond_Å": 1.97, "Bader_charge_e": -0.75}, {"atom": "Ru", "depth_Å": 0.0, "off_the_line_by_Å": 0.77, "bonded_to": "9 Ru and 3 O", "its_shortest_bond_Å": 1.97, "Bader_charge_e": 0.74}, {"atom": "Ru", "depth_Å": 2.21, "off_the_line_by_Å": 0.79, "bonded_to": "12 Ru", "its_shortest_bond_Å": 2.66, "Bader_charge_e": 0.0}, {"atom": "Ru", "depth_Å": 4.37, "off_the_line_by_Å": 0.77, "bonded_to": "12 Ru", "its_shortest_bond_Å": 2.63, "Bader_charge_e": 0.0}], "outcome_in_r²SCAN": "The Ar is reflected, and keeps 3.84 eV (15.4% of its energy). Nothing else leaves within 487 fs. No bond is left broken or new.", "the_trajectory_in_r²SCAN": {"fs": 487, "steps": 194, "the_projectile's_greatest_depth_Å": -1.67, "its_closest_approaches_Å": {"O": 1.59, "Ru": 1.85}, "what_came_clear": [{"what": "Ar", "through": "the top", "clear_after_fs": 102, "kinetic_energy_far_away_eV": 3.84, "degrees_from_the_normal": 13, "turned_by_degrees": 167, "cost_of_the_rest_of_its_way_when_taken_out_eV": 0.02}], "greatest_kinetic_energy_of_one_of_the_slab's_atoms_eV": {"Ru": {"in_the_trajectory": 3.46, "from_a_head-on_collision_of_two_free_atoms": 20.3}, "O": {"in_the_trajectory": 4.01, "from_a_head-on_collision_of_two_free_atoms": 20.42}}, "where_the_energy_is_at_the_end_eV": {"the_motion_of_all_that_left": 3.84, "the_motion_of_all_that_stayed": 6.31, "potential_energy": 6.35, "taken_up_by_friction": 8.38, "lost_by_the_total's_error": 0.12}, "some_steps": {"columns": ["fs", "the projectile's depth, Å", "its kinetic energy, eV", "its nearest atom, Å", "the slab's kinetic energy, eV", "the potential energy, eV"], "rows": [[1.2, -4.42, 25.02, "O 3.32", 0.0, -0.02], [7.1, -3.77, 24.88, "O 2.69", 0.0, 0.09], [13.0, -3.13, 23.53, "O 2.10", 0.04, 1.37], [20.3, -2.41, 15.48, "O 1.62", 1.38, 8.06], [31.1, -1.76, 2.77, "Ru 1.91", 5.23, 16.95], [34.9, -1.68, 0.69, "Ru 1.85", 6.8, 17.47], [56.9, -2.17, 2.97, "O 2.52", 8.06, 13.93], [71.9, -2.76, 3.67, "O 2.77", 5.66, 15.62], [86.9, -3.39, 3.86, "O 3.21", 9.26, 11.65], [101.7, -4.02, 3.86, "O 3.81", 5.85, 14.93], [142.2, null, null, null, 8.42, 11.81], [469.6, null, null, null, 6.69, 6.45]]}}, "the_hardest_collision": {"about": "The step with the greatest force on the projectile, before anything had left. Its potential energy counts from the slab at rest and the projectile far away, and is a single point in each method on r²SCAN's structures. ", "fs": 34.9, "depth_Å": -1.68, "nearest_atom": "Ru", "distance_Å": 1.85, "r²SCAN_force_eV_per_Å": 22.7, "the_projectile's_kinetic_energy_eV": 0.69, "potential_energy_eV": {"r²SCAN": 17.47, "r²SCAN+rVV10": 17.2, "PBEsol": 16.48, "RPBE": 18.56}, "the_methods'_spread": "2.08 eV, which is 8% of the impact's energy"}, "starting_structure": {"about": "36 atoms at and beneath the first contact, relaxed in r²SCAN. All places are in Cartesian Å, with x and y from the aim, and z from the host's top. The line of flight crosses x = y = 0 at z = 3.19.", "cell": [[14.014, -2.697, 0.0], [-4.671, 13.485, 0.0], [0.0, 0.0, 23.8]], "atoms": ["O 0.43 -0.66 1.20", "O -1.90 0.69 1.20", "O 0.43 2.04 1.20", "O -1.90 -2.01 1.20", "O 2.77 0.69 1.20", "O 0.43 -3.36 1.20", "O 2.77 -2.01 1.20", "O -1.90 3.38 1.20", "O -4.24 -0.66 1.20", "O 2.77 3.38 1.20", "O -4.24 2.04 1.20", "Ru -0.35 0.69 0.00", "Ru -0.35 -2.01 0.00", "Ru 1.99 -0.66 0.00", "Ru -2.68 -0.66 0.00", "Ru 1.99 2.04 0.00", "Ru -2.68 2.04 0.00", "Ru -0.35 3.38 0.00", "Ru 1.99 -3.36 0.00", "Ru -2.68 -3.36 0.00", "Ru 4.33 0.69 0.00", "Ru -0.35 -4.71 0.00", "Ru 4.33 -2.01 0.00", "Ru 0.43 -0.66 -2.21", "Ru -1.90 0.69 -2.21", "Ru 0.43 2.03 -2.21", "Ru -1.90 -2.01 -2.21", "Ru 2.77 0.69 -2.21", "Ru 0.43 -3.36 -2.21", "Ru 2.77 -2.01 -2.21", "Ru -1.90 3.38 -2.21", "Ru -4.24 -0.66 -2.21", "Ru 2.77 3.38 -2.21", "Ru -0.34 0.69 -4.37", "Ru -0.34 -2.01 -4.37", "Ru 1.99 -0.66 -4.37"]}, "run_times": ["r²SCAN relaxation in VASP (168 atoms): 18,063 s on 60 vCPUs (Intel Xeon).", "single points of a free atom or molecule in VASP, in several spin states (r²SCAN) (1 atoms): 32 s on 16 vCPUs (AMD EPYC).", "a leg of a r²SCAN trajectory in VASP, 6 runs (169 atoms): 8,402 to 22,349 s each on 60 vCPUs (Intel Xeon).", "single points in VASP (r²SCAN, r²SCAN+rVV10, PBEsol, RPBE), 2 runs (168 to 169 atoms): 2,174 to 4,513 s each on 60 vCPUs (Intel Xeon).", "single points of a free atom or molecule in VASP, in several spin states (r²SCAN, r²SCAN+rVV10, PBEsol, RPBE) (1 atoms): 54 s on 16 vCPUs (AMD EPYC).", "r²SCAN single point in VASP, with Bader's charges by critic2 (168 atoms): 4,195 s on 60 vCPUs (Intel Xeon)."]}